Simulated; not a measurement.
{"material": "I4₁/amd TiO₂(101) on Pmc2₁ ScAlN₂(100) [wurtzite (11-20)]", "family": "junctions of semiconductors and insulators", "design": {"substrate": "ScAlN2", "film": "TiO2 I4_1/amd", "fit": 1}, "method": "One abrupt interface between two stoichiometric slabs in vacuum, at 0 K, with the film strained to the substrate. Indices are on the axes of each space group's standard setting. Each crystal was relaxed beforehand in r²SCAN+rVV10 in VASP. The learned potential PET-MAD ranked its faces and endings, and with D3 chose the arrangement, and but for magnetic metals and some other magnets set the film's thinning and inner displacements and each slab's far face, which DFT holds as they are. r²SCAN+rVV10 in our DFT code (PAW, 480 eV, dipole correction) relaxed up to 6 Å on each side of the interface, and the same atoms of each slab alone, for up to three pairs of endings. The values are those of the pair with the highest work of separation less the cost of its two cuts, which is the potential's less what the bare slabs gain in DFT. Band edges are those of the unstrained bulk crystals in HSE06, plus any spin–orbit shift from r²SCAN in VASP, lined up by the atoms' potentials in each slab's middle, and followed to the interface along any field there.", "check_against_measurements": {"summary": "The valence offsets were compared with published measurements on 103 pairs, whatever face was measured, and the conduction offsets on 40, many of them derived from measured gaps. They were 0.91 and 0.93 eV off (root mean square). Half of the valence offsets were within 0.38 eV, but 19 missed by over 1 eV, and the worst by 3.9 eV. Sorted afterwards, those with a face that is said to be made neutral by a partly filled plane, or with a warning of a field, did no better than predicting no change, and those with a gap of over 6 eV were about 1.2 eV off. The work and the dipole are unchecked. About a fifth of the library was added after this comparison: most of its magnets, ordered alloys and semimetals, every crystal of over 24 atoms, and those with Pr, Nd or a noble gas.", "properties": {"valence offset": {"bar": "missed, with a mean error in a change of 0.92 eV, against a bar of 0.35 and 1.76 for predicting no change", "least_change_taken_as_resolved": "0.95 eV"}, "conduction offset": {"bar": "missed, with a mean error in a change of 0.70 eV, against a bar of 0.35 and 1.42 for predicting no change", "least_change_taken_as_resolved": "0.95 eV"}}}, "known_limit": "Our DFT code often warns that a k-mesh, which is shifted off Γ, lacks the crystal's symmetry. For 107 bulk crystals with that warning, the HSE06 gaps were within 0.1 eV of VASP's. Its effect on the slabs is untested.", "warnings": ["Under this face, ScAlN₂'s ordered cell has planes with unlike shares of Sc and Al, where a random alloy's are alike. So its bare levels and the values belong to this ordering and ending, and needn't be the alloy's.", "ScAlN₂ is a small ordered cell, which stands for a crystal whose mixed atoms are usually disordered. Its gap and band edges may differ from a random one's by a few tenths of an eV.", "Nothing tests how far the two crystals would react in time, or whether this interface could be grown. Other faces, endings or oxygen contents can give very different values."], "caution": "Some of these results are doubtful; see the notes after them.", "substrate": {"formula": "ScAlN2", "space_group": "Pmc2_1", "lattice_lengths_A": [3.322, 5.916, 4.934], "face": "(100)", "cells_in_the_ending": 1, "outer_planes_before_relaxing": "Sc₂N₂, Al₂N₂ at 1.7 Å", "on_the_relaxed_bare_face": "each element's outermost atom lies at a depth of 0.0 Å for Sc, 0.1 Å for N and 1.7 Å for Al", "hse06_gap_eV": 4.21, "r2scan_rvv10_gap_without_spin_orbit_coupling_eV": 3.37, "spin_orbit_coupling_included": false, "bare_ionisation_energy_eV": 3.92, "bare_electron_affinity_eV": -0.29}, "film": {"formula": "TiO2", "space_group": "I4_1/amd", "lattice_lengths_A": [3.785, 3.785, 9.516], "face": "(101)", "cells_in_the_ending": 1, "outer_planes_before_relaxing": "O, TiO at 0.8 Å, TiO at 1.5 Å, O at 2.3 Å", "on_the_relaxed_bare_face": "each element's outermost atom lies at a depth of 0.0 Å for O and 0.8 Å for Ti", "note": "The lattice lengths are the unstrained crystal's, and the bare levels the strained film's.", "hse06_gap_eV": 3.59, "r2scan_rvv10_gap_without_spin_orbit_coupling_eV": 2.48, "spin_orbit_coupling_included": false, "bare_ionisation_energy_eV": 8.61, "bare_electron_affinity_eV": 5.02}, "fit": "3 cells of TiO₂(101) on 2 of ScAlN₂(100), with [1-3-1] along [01-1], in 58.4 Å² and 204 atoms; the film is strained by +4.2% and −3.6% in the plane and +0.2% along its normal", "values": {"valence_offset_eV": -2.68, "conduction_offset_eV": -3.3, "work_of_separation_J_per_m2": 1.64, "shortest_distance_across_A": 1.83, "interface_dipole_eV": 2.01, "alignment": "staggered (type II), with the lower conduction edge in TiO₂ and the higher valence edge in ScAlN₂"}, "standard_errors": {}, "definitions": {"valence_offset_eV": "The film's valence edge less the substrate's.", "conduction_offset_eV": "The film's conduction edge less the substrate's.", "work_of_separation_J_per_m2": "The energy to part the interface into two relaxed slabs, with the film still strained.", "shortest_distance_across_A": "The shortest distance between an atom of the substrate and one of the film.", "interface_dipole_eV": "How far joining raises the film's levels against the substrate's, from where a common vacuum level puts them."}, "search": ["the learned potential PET-MAD, with D3's dispersion, relaxed 32 placings of 2 pairs of endings, and has a work of separation of 1.74 J/m² for this one", "ScAlN₂ ends, before relaxing and in one cell of its face, in Sc₂N₂, Al₂N₂ at 1.7 Å", "TiO₂ ends, before relaxing and in one cell of its face, in O, TiO at 0.8 Å, TiO at 1.5 Å, O at 2.3 Å", "ScAlN₂'s indices are on its ordered cell's axes, and its (100) is the (11-20) face of its parent wurtzite"], "other_endings": ["in the same DFT with ScAlN₂ ending in Al₂N₂, Sc₂N₂ at 1.7 Å, which ranks 0.23 J/m² behind: valence offset −1.02 eV, conduction offset −1.64 eV, dipole +0.76 eV and work of separation 1.42 J/m², with a bare ionisation energy of 6.83 eV for ScAlN₂ and O–Al nearest across (its joined cell's furthest atom, of Al, moved 0.84 Å; less sure, for a field in a slab)"], "bonding": "shortest distance across 1.83 Å (Ti–N, the film's atom first); contacts within 1.17 times their covalent radii and 0.7 Å of both atoms' shortest: Ti–N 3.4 per nm² at 1.83–1.85 Å, O–Sc 15.4 per nm² at 2.14–2.73 Å", "structure": {"cell_A": [[4.934, 5.916, 0.0], [-4.934, 5.916, 0.0], [0.0, 0.0, 53.76]], "symbols": "Al Al N N Sc Sc N N Al Al N N Sc Sc N N Al Al N N Sc Sc N N Al Al N N Sc Sc N N Al Al N N Sc Sc N N Al Al N N Sc Sc N N Al Al N N Sc Sc N N Al Al N N Sc Sc N N Al Al N N Sc Sc N N Al Al N N Sc Sc N N Al Al N N Sc Sc N N Al Al N N Sc Sc N N O Ti O O Ti O O Ti O O Ti O O Ti O O Ti O O Ti O O Ti O O Ti O O Ti O O Ti O O Ti O O Ti O O Ti O O Ti O O Ti O O Ti O O Ti O O Ti O O Ti O O Ti O O Ti O O Ti O O Ti O O Ti O O Ti O O Ti O O Ti O O Ti O O Ti O O Ti O O Ti O O Ti O O Ti O O Ti O O Ti O", "substrate_atoms": 96, "positions_from_the_learned_potential_A": [[2.63, 3.69, 7.4], [0.17, 2.23, 7.4], [-0.55, 9.75, 7.09], [-3.02, 8.0, 7.09], [-0.01, 10.83, 8.71], [-2.48, 6.92, 8.71], [2.13, 4.82, 8.79], [-0.34, 7.02, 8.79], [2.55, 3.89, 10.45], [0.09, 2.03, 10.45], [-0.5, 9.72, 10.4], [-2.96, 8.03, 10.4], [-0.0, 10.79, 12.08], [-2.47, 6.95, 12.08], [2.16, 4.83, 12.08], [-0.31, 7.0, 12.08], [2.56, 3.9, 13.74], [0.09, 2.01, 13.74], [-0.5, 9.7, 13.74], [-2.96, 8.05, 13.74], [-0.0, 10.79, 15.4], [-2.47, 6.95, 15.4], [2.16, 4.83, 15.4], [-0.31, 7.0, 15.4], [2.56, 3.9, 17.06], [0.09, 2.01, 17.06], [-0.5, 9.7, 17.06], [-2.96, 8.05, 17.06], [-0.0, 10.79, 18.72], [-2.47, 6.95, 18.72], [2.16, 4.83, 18.72], [-0.31, 7.0, 18.72], [2.56, 3.9, 20.38], [0.09, 2.01, 20.38], [-0.5, 9.7, 20.38], [-2.96, 8.05, 20.38], [-0.1, 10.92, 22.02], [-2.52, 7.03, 22.15], [2.23, 4.95, 21.84], [-0.34, 7.11, 22.1], [2.47, 4.23, 23.62], [0.03, 2.14, 23.7], [-0.59, 10.02, 23.82], [1.9, 2.42, 23.78], [0.75, 10.37, 25.44], [-2.72, 7.27, 25.48], [1.61, 5.75, 24.3], [-0.53, 7.6, 25.44], [-2.3, 3.69, 7.4], [0.17, 8.14, 7.4], [-0.55, 3.84, 7.09], [1.92, 8.0, 7.09], [-0.01, 4.91, 8.71], [2.46, 6.92, 8.71], [-2.8, 4.82, 8.79], [-0.34, 1.1, 8.79], [-2.38, 3.89, 10.45], [0.09, 7.94, 10.45], [-0.5, 3.8, 10.4], [1.97, 8.03, 10.4], [-0.0, 4.88, 12.08], [2.46, 6.95, 12.08], [-2.77, 4.83, 12.08], [-0.31, 1.09, 12.08], [-2.38, 3.9, 13.74], [0.09, 7.93, 13.74], [-0.5, 3.78, 13.74], [1.97, 8.05, 13.74], [-0.0, 4.88, 15.4], [2.46, 6.95, 15.4], [-2.77, 4.83, 15.4], [-0.31, 1.09, 15.4], [-2.38, 3.9, 17.06], [0.09, 7.93, 17.06], [-0.5, 3.78, 17.06], [1.97, 8.05, 17.06], [-0.0, 4.88, 18.72], [2.46, 6.95, 18.72], [-2.77, 4.83, 18.72], [-0.31, 1.09, 18.72], [-2.38, 3.9, 20.38], [0.09, 7.93, 20.38], [-0.5, 3.78, 20.38], [1.97, 8.05, 20.38], [0.12, 4.97, 21.99], [2.34, 7.04, 22.24], [-2.85, 4.98, 21.82], [-0.37, 1.18, 22.1], [-2.31, 4.16, 23.38], [-0.08, 8.23, 23.64], [-0.51, 3.88, 23.61], [1.78, 8.51, 23.81], [-0.2, 5.3, 25.11], [2.25, 7.28, 25.37], [-2.5, 5.44, 24.69], [-0.48, 1.17, 25.41], [-2.2, 8.29, 46.67], [-0.59, 8.28, 45.82], [-0.18, 10.26, 45.98], [1.3, 8.28, 45.28], [-3.35, 4.34, 45.22], [-1.49, 8.29, 44.3], [1.19, 10.25, 43.21], [-1.96, 8.27, 42.42], [3.29, 4.34, 42.31], [-0.17, 8.28, 41.7], [0.11, 10.25, 41.57], [1.97, 2.38, 40.85], [-0.2, 10.24, 39.67], [-3.27, 4.34, 38.95], [1.95, 4.34, 38.82], [-1.52, 8.28, 38.18], [-1.23, 10.25, 38.04], [0.63, 10.27, 37.32], [3.38, 4.32, 36.15], [0.31, 10.25, 35.42], [0.6, 8.28, 35.3], [-2.87, 8.28, 34.65], [2.35, 4.34, 34.52], [-0.72, 10.27, 33.8], [2.04, 4.32, 32.62], [-1.04, 10.25, 31.9], [-0.78, 8.29, 31.8], [0.71, 10.24, 31.16], [0.97, 8.28, 31.04], [2.96, 4.31, 30.1], [0.55, 8.14, 29.11], [2.58, 4.29, 28.21], [-2.28, 8.3, 27.8], [-0.79, 10.29, 27.17], [-0.41, 8.07, 27.22], [1.45, 8.72, 26.78], [2.73, 6.31, 46.67], [4.34, 6.31, 45.82], [-0.18, 2.37, 45.98], [-3.63, 6.31, 45.28], [1.58, 2.37, 45.22], [3.45, 6.31, 44.3], [1.19, 2.37, 43.21], [2.97, 6.3, 42.42], [-1.65, 2.37, 42.31], [-0.17, 0.39, 41.7], [0.11, 2.37, 41.57], [1.97, 6.33, 40.85], [-0.2, 2.35, 39.67], [1.66, 2.37, 38.95], [1.95, 8.28, 38.82], [3.41, 6.31, 38.18], [-1.23, 2.37, 38.04], [0.63, 2.38, 37.32], [-1.55, 2.35, 36.15], [0.31, 2.37, 35.42], [-4.33, 6.31, 35.3], [2.06, 6.31, 34.65], [2.35, 8.28, 34.52], [-0.72, 2.38, 33.8], [2.04, 8.27, 32.62], [-1.04, 2.37, 31.9], [4.15, 6.31, 31.81], [0.71, 2.39, 31.15], [-3.98, 6.33, 31.03], [2.8, 8.15, 30.3], [-4.38, 6.34, 29.21], [2.3, 8.25, 28.46], [2.59, 6.36, 27.73], [-0.75, 2.42, 27.89], [-0.45, 0.67, 27.2], [-3.6, 5.98, 26.93], [-2.2, 4.34, 46.67], [-0.59, 4.34, 45.82], [-0.18, 6.31, 45.98], [1.3, 4.34, 45.28], [1.58, 6.31, 45.22], [-1.49, 4.34, 44.3], [1.19, 6.31, 43.21], [-1.96, 4.33, 42.42], [-1.65, 6.31, 42.31], [-0.17, 4.34, 41.7], [0.11, 6.31, 41.57], [-2.96, 4.35, 40.85], [-0.2, 6.29, 39.67], [1.66, 6.31, 38.95], [-2.99, 6.31, 38.82], [-1.52, 4.34, 38.18], [-1.23, 6.31, 38.04], [0.63, 6.33, 37.32], [-1.55, 6.29, 36.15], [0.31, 6.31, 35.42], [0.6, 4.34, 35.3], [-2.87, 4.34, 34.65], [-2.58, 6.31, 34.52], [-0.72, 6.33, 33.8], [-2.9, 6.29, 32.62], [-1.04, 6.31, 31.9], [-0.77, 4.34, 31.7], [0.73, 6.3, 31.2], [1.03, 4.34, 31.09], [-2.1, 6.45, 30.3], [0.79, 4.46, 29.21], [-2.6, 6.13, 28.52], [-2.27, 4.31, 28.59], [-0.85, 6.15, 27.59], [-0.39, 4.28, 27.93], [0.87, 4.26, 26.65]], "relaxed_positions_A": [[2.63, 3.69, 7.4], [0.17, 2.23, 7.4], [-0.55, 9.75, 7.09], [-3.02, 8.0, 7.09], [-0.01, 10.83, 8.71], [-2.48, 6.92, 8.71], [2.13, 4.82, 8.79], [-0.34, 7.02, 8.79], [2.55, 3.89, 10.45], [0.09, 2.03, 10.45], [-0.5, 9.72, 10.4], [-2.96, 8.03, 10.4], [-0.0, 10.79, 12.08], [-2.47, 6.95, 12.08], [2.16, 4.83, 12.08], [-0.31, 7.0, 12.08], [2.56, 3.9, 13.74], [0.09, 2.01, 13.74], [-0.5, 9.7, 13.74], [-2.96, 8.05, 13.74], [-0.0, 10.79, 15.4], [-2.47, 6.95, 15.4], [2.16, 4.83, 15.4], [-0.31, 7.0, 15.4], [2.56, 3.9, 17.06], [0.09, 2.01, 17.06], [-0.5, 9.7, 17.06], [-2.96, 8.05, 17.06], [-0.0, 10.79, 18.72], [-2.47, 6.95, 18.72], [2.16, 4.83, 18.72], [-0.31, 7.0, 18.72], [2.56, 3.9, 20.38], [0.09, 2.01, 20.38], [-0.5, 9.7, 20.38], [-2.96, 8.05, 20.38], [-0.09, 10.91, 22.01], [-2.52, 7.04, 22.14], [2.2, 4.95, 21.85], [-0.34, 7.11, 22.11], [2.48, 4.23, 23.62], [0.05, 2.15, 23.68], [-0.58, 10.01, 23.82], [1.91, 2.41, 23.78], [0.75, 10.34, 25.44], [-2.73, 7.25, 25.48], [1.65, 5.72, 24.37], [-0.53, 7.6, 25.46], [-2.3, 3.69, 7.4], [0.17, 8.14, 7.4], [-0.55, 3.84, 7.09], [1.92, 8.0, 7.09], [-0.01, 4.91, 8.71], [2.46, 6.92, 8.71], [-2.8, 4.82, 8.79], [-0.34, 1.1, 8.79], [-2.38, 3.89, 10.45], [0.09, 7.94, 10.45], [-0.5, 3.8, 10.4], [1.97, 8.03, 10.4], [-0.0, 4.88, 12.08], [2.46, 6.95, 12.08], [-2.77, 4.83, 12.08], [-0.31, 1.09, 12.08], [-2.38, 3.9, 13.74], [0.09, 7.93, 13.74], [-0.5, 3.78, 13.74], [1.97, 8.05, 13.74], [-0.0, 4.88, 15.4], [2.46, 6.95, 15.4], [-2.77, 4.83, 15.4], [-0.31, 1.09, 15.4], [-2.38, 3.9, 17.06], [0.09, 7.93, 17.06], [-0.5, 3.78, 17.06], [1.97, 8.05, 17.06], [-0.0, 4.88, 18.72], [2.46, 6.95, 18.72], [-2.77, 4.83, 18.72], [-0.31, 1.09, 18.72], [-2.38, 3.9, 20.38], [0.09, 7.93, 20.38], [-0.5, 3.78, 20.38], [1.97, 8.05, 20.38], [0.08, 4.97, 21.97], [2.35, 7.04, 22.22], [-2.85, 4.98, 21.83], [-0.38, 1.18, 22.1], [-2.31, 4.16, 23.39], [-0.07, 8.22, 23.64], [-0.51, 3.89, 23.62], [1.79, 8.51, 23.82], [-0.15, 5.28, 25.11], [2.28, 7.29, 25.37], [-2.51, 5.42, 24.72], [-0.45, 1.14, 25.42], [-2.22, 8.27, 46.7], [-0.61, 8.27, 45.85], [-0.2, 10.24, 46.02], [1.28, 8.27, 45.31], [-3.37, 4.33, 45.26], [-1.51, 8.27, 44.33], [1.17, 10.24, 43.24], [-1.98, 8.26, 42.45], [3.27, 4.33, 42.34], [-0.2, 8.27, 41.73], [0.09, 10.24, 41.6], [1.95, 2.37, 40.88], [-0.22, 10.22, 39.71], [-3.3, 4.32, 38.98], [1.93, 4.32, 38.85], [-1.54, 8.27, 38.21], [-1.26, 10.24, 38.07], [0.6, 10.25, 37.35], [3.36, 4.31, 36.18], [0.29, 10.24, 35.46], [0.58, 8.27, 35.33], [-2.89, 8.27, 34.68], [2.33, 4.32, 34.55], [-0.74, 10.25, 33.83], [2.02, 4.31, 32.66], [-1.06, 10.24, 31.93], [-0.78, 8.27, 31.84], [0.69, 10.22, 31.17], [0.95, 8.28, 31.04], [2.92, 4.3, 30.17], [0.55, 8.12, 29.15], [2.54, 4.25, 28.22], [-2.28, 8.27, 27.86], [-0.81, 10.24, 27.21], [-0.41, 8.07, 27.22], [1.45, 8.69, 26.81], [2.71, 6.3, 46.7], [4.32, 6.29, 45.85], [-0.2, 2.36, 46.02], [-3.65, 6.3, 45.31], [1.56, 2.36, 45.26], [3.43, 6.3, 44.33], [1.17, 2.35, 43.24], [2.95, 6.29, 42.45], [-1.67, 2.36, 42.34], [-0.2, 0.38, 41.73], [0.09, 2.35, 41.6], [1.95, 6.31, 40.88], [-0.22, 2.34, 39.71], [1.64, 2.35, 38.98], [1.93, 8.27, 38.85], [3.39, 6.3, 38.21], [-1.26, 2.35, 38.07], [0.6, 2.37, 37.35], [-1.57, 2.34, 36.18], [0.29, 2.35, 35.46], [-4.35, 6.3, 35.33], [2.04, 6.3, 34.68], [2.33, 8.27, 34.55], [-0.74, 2.37, 33.83], [2.02, 8.25, 32.66], [-1.06, 2.35, 31.93], [4.14, 6.29, 31.84], [0.69, 2.38, 31.19], [-4.0, 6.33, 31.03], [2.8, 8.16, 30.32], [-4.38, 6.34, 29.23], [2.32, 8.21, 28.48], [2.6, 6.35, 27.78], [-0.76, 2.42, 27.84], [-0.44, 0.64, 27.2], [-3.6, 5.95, 26.95], [-2.22, 4.33, 46.7], [-0.61, 4.32, 45.85], [-0.2, 6.3, 46.02], [1.28, 4.33, 45.31], [1.56, 6.3, 45.26], [-1.51, 4.33, 44.33], [1.17, 6.29, 43.24], [-1.98, 4.31, 42.45], [-1.67, 6.3, 42.34], [-0.2, 4.32, 41.73], [0.09, 6.3, 41.6], [-2.98, 4.34, 40.88], [-0.22, 6.28, 39.71], [1.64, 6.29, 38.98], [-3.01, 6.3, 38.85], [-1.54, 4.32, 38.21], [-1.26, 6.3, 38.07], [0.6, 6.31, 37.35], [-1.57, 6.28, 36.18], [0.29, 6.29, 35.46], [0.58, 4.32, 35.33], [-2.89, 4.32, 34.68], [-2.6, 6.3, 34.55], [-0.74, 6.31, 33.83], [-2.92, 6.28, 32.66], [-1.06, 6.29, 31.93], [-0.79, 4.32, 31.75], [0.71, 6.28, 31.23], [1.01, 4.35, 31.11], [-2.11, 6.42, 30.33], [0.76, 4.41, 29.23], [-2.59, 6.1, 28.53], [-2.27, 4.29, 28.6], [-0.84, 6.14, 27.61], [-0.4, 4.27, 27.93], [0.94, 4.24, 26.71]], "largest_force_eV_per_A": 0.037}, "notes_on_the_results": {"warnings": ["The slab of ScAlN₂ carries a field, by which its levels are put 0.14 eV higher at the interface than in its middle. The values are less sure for that.", "Alone, the slab of ScAlN₂ has states deep in its gap, as a face that isn't fully reconstructed does. Its bare levels, the dipole and the work may therefore be far from a real surface's, and so may the line-up where the crystals hardly bond.", "The slab of TiO₂ carries a field, by which its levels are put 0.30 eV lower at the interface than in its middle. The values are less sure for that.", "The joined cell has rearranged, moving an atom of N in ScAlN₂ by 1.4 Å, and another search could end elsewhere."]}, "run_times": ["structure search with the learned potential PET-MAD and D3 (204 atoms): 603 s on 16 vCPUs (AMD EPYC).", "r²SCAN+rVV10 potentials and edges of a bulk crystal in our DFT code, 2 runs (6 to 8 atoms): 4 to 7 s each on 16 vCPUs (AMD EPYC, Intel Xeon).", "HSE06 band edges of a bulk crystal in our DFT code, 2 runs (6 to 8 atoms): 5 to 8 s each on 16 vCPUs (AMD EPYC).", "r²SCAN+rVV10 relaxation of a slab in our DFT code, 5 runs (96 to 204 atoms): 43 to 397 s each on 16 vCPUs (AMD EPYC, Intel Xeon).", "r²SCAN+rVV10 single point of a slab in our DFT code, 5 runs (96 to 204 atoms): 47 to 1,238 s each on 16 vCPUs (AMD EPYC, Intel Xeon)."]}